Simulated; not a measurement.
{"material": "Pca2₁ ZrO₂(100) on Pnma SrCO₃(101)", "family": "junctions of semiconductors and insulators", "design": {"substrate": "SrCO3", "film": "ZrO2 Pca2_1", "fit": 1}, "method": "One abrupt interface between two stoichiometric slabs in vacuum, at 0 K, with the film strained to the substrate. Indices are on the axes of each space group's standard setting. Each crystal was relaxed beforehand in r²SCAN+rVV10 in VASP. The learned potential PET-MAD ranked its faces and endings, and with D3 chose the arrangement, and but for magnetic metals and some other magnets set the film's thinning and inner displacements and each slab's far face, which DFT holds as they are. r²SCAN+rVV10 in our DFT code (PAW, 480 eV, dipole correction) relaxed up to 6 Å on each side of the interface, and the same atoms of each slab alone, for up to three pairs of endings. The values are those of the pair with the highest work of separation less the cost of its two cuts, which is the potential's less what the bare slabs gain in DFT. Band edges are those of the unstrained bulk crystals in HSE06, plus any spin–orbit shift from r²SCAN in VASP, lined up by the atoms' potentials in each slab's middle, and followed to the interface along any field there.", "check_against_measurements": {"summary": "The valence offsets were compared with published measurements on 103 pairs, whatever face was measured, and the conduction offsets on 40, many of them derived from measured gaps. They were 0.91 and 0.93 eV off (root mean square). Half of the valence offsets were within 0.38 eV, but 19 missed by over 1 eV, and the worst by 3.9 eV. Sorted afterwards, those with a face that is said to be made neutral by a partly filled plane, or with a warning of a field, did no better than predicting no change, and those with a gap of over 6 eV were about 1.2 eV off. The work and the dipole are unchecked. About a fifth of the library was added after this comparison: most of its magnets, ordered alloys and semimetals, every crystal of over 24 atoms, and those with Pr, Nd or a noble gas.", "properties": {"valence offset": {"bar": "missed, with a mean error in a change of 0.92 eV, against a bar of 0.35 and 1.76 for predicting no change", "least_change_taken_as_resolved": "0.95 eV"}, "conduction offset": {"bar": "missed, with a mean error in a change of 0.70 eV, against a bar of 0.35 and 1.42 for predicting no change", "least_change_taken_as_resolved": "0.95 eV"}}}, "warnings": ["Nothing tests how far the two crystals would react in time, or whether this interface could be grown. Other faces, endings or oxygen contents can give very different values."], "caution": "Some of these results are doubtful; see the notes after them.", "substrate": {"formula": "SrCO3", "space_group": "Pnma", "lattice_lengths_A": [5.914, 5.107, 8.407], "face": "(101)", "cells_in_the_ending": 1, "outer_planes_before_relaxing": "O₂, SrC at 0.3 Å, SrO₃ at 1.0 Å, C at 1.2 Å", "on_the_relaxed_bare_face": "each element's outermost atom lies at a depth of 0.0 Å for O, 0.3 Å for C and 0.5 Å for Sr", "hse06_gap_eV": 6.4, "r2scan_rvv10_gap_without_spin_orbit_coupling_eV": 5.05, "spin_orbit_coupling_included": true, "bare_ionisation_energy_eV": 6.77, "bare_electron_affinity_eV": 0.37}, "film": {"formula": "ZrO2", "space_group": "Pca2_1", "lattice_lengths_A": [5.272, 5.064, 5.085], "face": "(100)", "cells_in_the_ending": 1, "outer_planes_before_relaxing": "O, O at 0.5 Å, Zr at 1.1 Å, Zr at 1.4 Å (the cut goes through a plane of O₂, and leaves it partly filled, with O)", "on_the_relaxed_bare_face": "each element's outermost atom lies at a depth of 0.0 Å for O and 0.9 Å for Zr", "note": "The lattice lengths are the unstrained crystal's, and the bare levels the strained film's.", "hse06_gap_eV": 5.5, "r2scan_rvv10_gap_without_spin_orbit_coupling_eV": 4.39, "spin_orbit_coupling_included": true, "bare_ionisation_energy_eV": 8.54, "bare_electron_affinity_eV": 3.04}, "fit": "2 cells of ZrO₂(100) on 1 of SrCO₃(101), with [010] along [010], in 52.5 Å² and 164 atoms; the film is strained by +1.1% and +0.9% in the plane and −0.5% along its normal", "values": {"valence_offset_eV": 0.38, "conduction_offset_eV": -0.53, "work_of_separation_J_per_m2": 1.11, "shortest_distance_across_A": 2.29, "interface_dipole_eV": 2.15, "alignment": "straddling (type I), with the lower conduction edge in ZrO₂ and the higher valence edge in ZrO₂"}, "standard_errors": {}, "definitions": {"valence_offset_eV": "The film's valence edge less the substrate's.", "conduction_offset_eV": "The film's conduction edge less the substrate's.", "work_of_separation_J_per_m2": "The energy to part the interface into two relaxed slabs, with the film still strained.", "shortest_distance_across_A": "The shortest distance between an atom of the substrate and one of the film.", "interface_dipole_eV": "How far joining raises the film's levels against the substrate's, from where a common vacuum level puts them."}, "search": ["the learned potential PET-MAD, with D3's dispersion, relaxed 32 placings, and has a work of separation of 1.11 J/m² for this one", "SrCO₃ ends, before relaxing and in one cell of its face, in O₂, SrC at 0.3 Å, SrO₃ at 1.0 Å, C at 1.2 Å", "ZrO₂ ends, before relaxing and in one cell of its face, in O, O at 0.5 Å, Zr at 1.1 Å, Zr at 1.4 Å (the cut goes through a plane of O₂, and leaves it partly filled, with O)"], "other_endings": [], "bonding": "shortest distance across 2.29 Å (Zr–O, the film's atom first); contacts within 1.17 times their covalent radii and 0.7 Å of both atoms' shortest: Zr–O 7.6 per nm² at 2.29–2.64 Å, O–Sr 7.6 per nm² at 2.38–2.96 Å", "structure": {"cell_A": [[5.107, 0.0, 0.0], [0.0, 10.279, 0.0], [0.0, 0.0, 50.4]], "symbols": "O O Sr C O O O Sr C O O C Sr O O O C Sr O O O O Sr C O O O Sr C O O C Sr O O O C Sr O O O O Sr C O O O Sr C O O C Sr O O O C Sr O O O O Sr C O O O Sr C O O C Sr O O O C Sr O O O O Zr Zr O O O O Zr Zr O O O O Zr Zr O O O O Zr Zr O O O O Zr Zr O O O O Zr Zr O O O O Zr Zr O O O O Zr Zr O O O O Zr Zr O O O O Zr Zr O O O O Zr Zr O O O O Zr Zr O O O O Zr Zr O O O O Zr Zr O O", "substrate_atoms": 80, "positions_from_the_learned_potential_A": [[4.95, 10.05, 6.51], [2.7, 10.06, 6.51], [1.27, 1.91, 6.99], [3.82, 0.29, 6.83], [0.16, 4.2, 7.33], [2.38, 4.18, 7.36], [3.83, 1.42, 7.49], [1.27, 8.33, 7.65], [1.28, 4.77, 7.61], [3.83, 7.77, 8.35], [1.28, 5.93, 8.22], [3.83, 8.76, 9.15], [3.83, 5.32, 9.13], [1.28, 1.89, 9.42], [4.94, 9.29, 9.53], [2.72, 9.29, 9.53], [1.28, 3.01, 10.06], [3.83, 1.37, 10.09], [0.16, 3.55, 10.39], [2.39, 3.55, 10.41], [4.94, 6.63, 11.29], [2.72, 6.63, 11.28], [1.28, 8.81, 11.62], [3.83, 7.15, 11.67], [0.16, 0.88, 12.15], [2.4, 0.88, 12.15], [3.83, 8.24, 12.36], [1.28, 4.82, 12.43], [1.28, 1.41, 12.53], [3.83, 4.31, 13.21], [1.28, 2.43, 13.32], [3.83, 5.33, 14.0], [3.83, 1.92, 14.1], [1.28, 8.77, 14.17], [4.95, 5.86, 14.37], [2.71, 5.86, 14.37], [1.28, 9.86, 14.86], [3.83, 8.21, 14.91], [0.16, 0.12, 15.24], [2.4, 0.12, 15.24], [4.95, 3.22, 16.13], [2.71, 3.22, 16.13], [1.28, 5.4, 16.45], [3.83, 3.75, 16.51], [0.16, 7.75, 16.99], [2.4, 7.75, 16.99], [3.83, 4.84, 17.2], [1.28, 1.41, 17.26], [1.28, 8.28, 17.36], [3.83, 0.91, 18.05], [1.28, 9.3, 18.16], [3.83, 1.93, 18.84], [3.83, 8.79, 18.94], [1.28, 5.37, 19.01], [4.95, 2.46, 19.21], [2.71, 2.46, 19.21], [1.27, 6.45, 19.69], [3.82, 4.81, 19.78], [0.15, 6.97, 20.08], [2.38, 7.0, 20.06], [4.95, 10.05, 21.07], [2.72, 10.11, 20.93], [1.29, 2.07, 21.27], [3.82, 0.35, 21.32], [0.11, 4.32, 21.98], [2.33, 4.4, 21.83], [3.83, 1.48, 21.93], [1.28, 8.23, 22.07], [1.23, 4.89, 22.28], [3.75, 7.75, 22.65], [1.24, 5.91, 23.06], [3.71, 8.27, 23.83], [3.75, 5.47, 23.9], [1.41, 1.97, 23.79], [4.52, 7.82, 24.71], [2.85, 9.18, 24.11], [1.43, 2.73, 24.82], [3.98, 1.08, 24.39], [0.51, 2.49, 25.73], [2.3, 3.66, 24.96], [0.01, 7.25, 43.89], [2.52, 4.55, 43.72], [1.21, 5.97, 42.95], [3.84, 3.34, 42.81], [2.73, 6.93, 42.11], [0.07, 4.66, 41.87], [0.08, 7.22, 41.31], [2.76, 4.28, 41.0], [3.86, 5.95, 40.38], [1.19, 3.36, 40.1], [2.22, 6.75, 39.49], [4.92, 4.65, 39.1], [4.91, 7.22, 38.76], [2.19, 4.12, 38.31], [1.18, 5.96, 37.76], [3.9, 3.39, 37.44], [2.88, 6.69, 36.9], [0.17, 4.66, 36.39], [0.17, 7.23, 36.19], [2.88, 4.12, 35.69], [3.9, 5.96, 35.14], [1.18, 3.39, 34.82], [2.19, 6.69, 34.28], [4.9, 4.66, 33.77], [4.9, 7.23, 33.57], [2.19, 4.12, 33.06], [1.18, 5.96, 32.52], [3.9, 3.39, 32.2], [2.88, 6.69, 31.65], [0.16, 4.66, 31.19], [0.15, 7.23, 30.85], [2.87, 4.17, 30.46], [3.87, 5.94, 29.87], [1.18, 3.37, 29.61], [2.23, 6.73, 28.96], [4.93, 4.64, 28.63], [4.94, 7.27, 28.04], [2.22, 4.18, 27.8], [1.2, 5.87, 27.18], [3.91, 3.41, 27.04], [2.48, 6.95, 26.17], [4.82, 4.96, 26.05], [0.01, 2.11, 43.89], [2.52, 9.69, 43.72], [1.21, 0.83, 42.95], [3.84, 8.48, 42.81], [2.73, 1.79, 42.11], [0.07, 9.8, 41.87], [0.08, 2.08, 41.31], [2.76, 9.42, 41.0], [3.86, 0.81, 40.38], [1.19, 8.5, 40.1], [2.22, 1.61, 39.49], [4.92, 9.79, 39.1], [4.91, 2.08, 38.76], [2.19, 9.26, 38.31], [1.18, 0.82, 37.76], [3.9, 8.53, 37.44], [2.88, 1.55, 36.9], [0.17, 9.8, 36.39], [0.17, 2.09, 36.19], [2.88, 9.26, 35.69], [3.9, 0.82, 35.14], [1.18, 8.53, 34.82], [2.19, 1.55, 34.28], [4.9, 9.8, 33.77], [4.9, 2.09, 33.57], [2.19, 9.26, 33.06], [1.18, 0.82, 32.52], [3.9, 8.53, 32.2], [2.88, 1.55, 31.65], [0.16, 9.79, 31.2], [0.16, 2.09, 30.94], [2.87, 9.28, 30.43], [3.91, 0.8, 29.88], [1.22, 8.51, 29.54], [2.23, 1.61, 29.06], [5.04, 9.82, 28.64], [4.95, 2.11, 28.3], [2.32, 9.35, 27.74], [1.22, 0.79, 27.27], [3.86, 8.48, 26.8], [2.91, 1.63, 26.45], [5.07, 9.98, 26.07]], "relaxed_positions_A": [[4.95, 10.05, 6.51], [2.7, 10.06, 6.51], [1.27, 1.91, 6.99], [3.82, 0.29, 6.83], [0.16, 4.2, 7.33], [2.38, 4.18, 7.36], [3.83, 1.42, 7.49], [1.27, 8.33, 7.65], [1.28, 4.77, 7.61], [3.83, 7.77, 8.35], [1.28, 5.93, 8.22], [3.83, 8.76, 9.15], [3.83, 5.32, 9.13], [1.28, 1.89, 9.42], [4.94, 9.29, 9.53], [2.72, 9.29, 9.53], [1.28, 3.01, 10.06], [3.83, 1.37, 10.09], [0.16, 3.55, 10.39], [2.39, 3.55, 10.41], [4.94, 6.63, 11.29], [2.72, 6.63, 11.28], [1.28, 8.81, 11.62], [3.83, 7.15, 11.67], [0.16, 0.88, 12.15], [2.4, 0.88, 12.15], [3.83, 8.24, 12.36], [1.28, 4.82, 12.43], [1.28, 1.41, 12.53], [3.83, 4.31, 13.21], [1.28, 2.43, 13.32], [3.83, 5.33, 14.0], [3.83, 1.92, 14.1], [1.28, 8.77, 14.17], [4.95, 5.86, 14.37], [2.71, 5.86, 14.37], [1.28, 9.86, 14.86], [3.83, 8.21, 14.91], [0.16, 0.12, 15.24], [2.4, 0.12, 15.24], [4.95, 3.22, 16.13], [2.71, 3.22, 16.13], [1.28, 5.4, 16.45], [3.83, 3.75, 16.51], [0.16, 7.75, 16.99], [2.4, 7.75, 16.99], [3.83, 4.84, 17.2], [1.28, 1.41, 17.26], [1.28, 8.28, 17.36], [3.83, 0.91, 18.05], [1.28, 9.3, 18.16], [3.83, 1.93, 18.84], [3.83, 8.79, 18.94], [1.28, 5.37, 19.01], [4.95, 2.46, 19.21], [2.71, 2.46, 19.21], [1.27, 6.46, 19.69], [3.82, 4.81, 19.8], [0.15, 6.97, 20.08], [2.38, 7.0, 20.06], [4.95, 10.05, 21.05], [2.72, 10.1, 20.93], [1.29, 2.05, 21.27], [3.83, 0.34, 21.31], [0.11, 4.31, 21.97], [2.33, 4.39, 21.83], [3.83, 1.48, 21.91], [1.28, 8.23, 22.1], [1.23, 4.88, 22.27], [3.75, 7.77, 22.65], [1.23, 5.9, 23.04], [3.72, 8.28, 23.84], [3.75, 5.48, 23.91], [1.39, 1.97, 23.78], [4.54, 7.82, 24.71], [2.87, 9.19, 24.14], [1.43, 2.73, 24.81], [3.96, 1.11, 24.38], [0.51, 2.49, 25.72], [2.31, 3.64, 24.94], [0.0, 7.24, 43.87], [2.51, 4.54, 43.7], [1.2, 5.96, 42.93], [3.83, 3.33, 42.79], [2.73, 6.92, 42.09], [0.06, 4.65, 41.85], [0.08, 7.21, 41.29], [2.75, 4.27, 40.98], [3.86, 5.94, 40.35], [1.18, 3.35, 40.08], [2.21, 6.74, 39.47], [4.91, 4.64, 39.08], [4.91, 7.21, 38.74], [2.18, 4.11, 38.29], [1.17, 5.95, 37.74], [3.89, 3.38, 37.42], [2.87, 6.68, 36.88], [0.16, 4.65, 36.37], [0.16, 7.22, 36.17], [2.88, 4.11, 35.67], [3.89, 5.95, 35.12], [1.17, 3.38, 34.8], [2.18, 6.68, 34.26], [4.9, 4.65, 33.75], [4.9, 7.22, 33.55], [2.18, 4.11, 33.04], [1.17, 5.95, 32.5], [3.89, 3.38, 32.18], [2.87, 6.68, 31.63], [0.16, 4.65, 31.16], [0.14, 7.23, 30.83], [2.86, 4.16, 30.43], [3.86, 5.94, 29.85], [1.17, 3.36, 29.6], [2.22, 6.72, 28.94], [4.93, 4.64, 28.61], [4.94, 7.27, 28.01], [2.22, 4.19, 27.79], [1.19, 5.87, 27.16], [3.9, 3.41, 27.03], [2.49, 6.94, 26.15], [4.82, 4.95, 26.03], [0.0, 2.1, 43.87], [2.51, 9.68, 43.7], [1.2, 0.82, 42.93], [3.83, 8.47, 42.79], [2.73, 1.78, 42.09], [0.06, 9.79, 41.85], [0.08, 2.07, 41.29], [2.75, 9.41, 40.98], [3.86, 0.8, 40.35], [1.18, 8.49, 40.08], [2.21, 1.6, 39.47], [4.91, 9.78, 39.08], [4.91, 2.07, 38.74], [2.18, 9.25, 38.29], [1.17, 0.81, 37.74], [3.89, 8.52, 37.42], [2.87, 1.54, 36.88], [0.16, 9.79, 36.37], [0.16, 2.08, 36.17], [2.88, 9.25, 35.67], [3.89, 0.81, 35.12], [1.17, 8.52, 34.8], [2.18, 1.54, 34.26], [4.9, 9.79, 33.75], [4.9, 2.08, 33.55], [2.18, 9.25, 33.04], [1.17, 0.81, 32.5], [3.89, 8.52, 32.18], [2.87, 1.54, 31.63], [0.15, 9.78, 31.17], [0.15, 2.08, 30.92], [2.86, 9.26, 30.4], [3.91, 0.79, 29.86], [1.21, 8.51, 29.52], [2.22, 1.6, 29.04], [5.01, 9.81, 28.6], [4.94, 2.11, 28.29], [2.3, 9.35, 27.71], [1.21, 0.8, 27.25], [3.86, 8.51, 26.79], [2.9, 1.63, 26.44], [5.07, 9.99, 26.03]], "largest_force_eV_per_A": 0.066}, "notes_on_the_results": {"warnings": ["ZrO₂'s bare levels, and so the dipole, are those of its partly filled plane, and may be far from a real surface's. So may the line-up, where the crystals hardly bond.", "The joined cell has rearranged, moving an atom of O in SrCO₃ by 1.7 Å, and another search could end elsewhere."]}, "run_times": ["structure search with the learned potential PET-MAD and D3 (164 atoms): 692 s on 16 vCPUs (Intel Xeon).", "r²SCAN+rVV10 potentials and edges of a bulk crystal in our DFT code, 2 runs (12 to 20 atoms): 7 to 8 s each on 16 vCPUs (AMD EPYC, Intel Xeon).", "HSE06 band edges of a bulk crystal in our DFT code, 2 runs (12 to 20 atoms): 8 to 9 s each on 16 vCPUs (AMD EPYC).", "r²SCAN+rVV10 relaxation of a slab in our DFT code, 3 runs (80 to 164 atoms): 66 to 958 s each on 16 vCPUs (Intel Xeon).", "r²SCAN+rVV10 single point of a slab in our DFT code, 3 runs (80 to 164 atoms): 38 to 199 s each on 16 vCPUs (Intel Xeon)."]}